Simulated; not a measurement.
{"property": "segregation of a dopant, solute or vacancy to a planar fault", "host": "Mo", "host_structure": "bcc", "fault": "top of the slip by 1/2[1 -1 1] on (1 1 0)", "guest": "Ir on a site of Mo", "series": ["Guests on sites of Mo at the top of the slip by 1/2[1 -1 1] on (1 1 0) in bcc Mo"], "definition": "A segregation energy is that of the cell with the guest at a site, less that with it at the reference, 10.1 Å from the fault's middle. A negative one means that the fault binds the guest. The crystal has slipped by 0.50 of the vector, where its energy is highest, so a negative one lowers the barrier to slip.", "method": "r²SCAN, with plane waves and PAW, in a fixed periodic cell of 120 sites, in which the faults lie 22 Å apart and the guest 8.9 Å from its images. The learned potential PET-MAD, which knows no charge, relaxed 15 starts, with the guest or its neighbours pushed off each site. r²SCAN relaxed every atom, from each ideal site, keeping each start's symmetry, with each atomic plane's centre held sideways. The plane waves faded out smoothly about a cutoff of 570 eV, with Gaussian smearing of 0.2 eV, and energies are taken to zero width. It was relaxed on 4×3×1 k-points, and its energy is on 7×6×2 (generalised). The DFT code's search for lower electronic states ran on each final structure, on the coarser mesh, and included magnetic ones. PBEsol and RPBE repeated the main sites as single points on r²SCAN's structures, at 330 and 330 eV. The structures were scaled by 0.993 for PBEsol and 1.008 for RPBE, which brings the pure host to that functional's own volume. There is no spin–orbit coupling, and no vibration or temperature. Neighbours are listed out to 3.33 Å, or to 1.22 times the nearest one's distance if that is more.", "known_errors": "These segregation energies haven't been checked against measurements. Wider or longer cells, or denser k-meshes, moved the energies of ten substitutional solutes in nonmagnetic elemental metals by 0.005 eV (5%) on average, and at most by 0.02. Larger cells weren't tried in compounds. A search with three times the starts and no symmetry changed one of 13 cases drawn at random, none of them an interstitial, by over 0.01 eV. That was Ni in TiN, by 0.06, which can leave its site in several directions. A metal's expansion is an estimate, corrected by the finer mesh's stress and a guessed stiffness, and can differ by 0.05 Å from its relaxed structure's.", "segregation_energy_on_the_site_nearest_the_fault's_middle_eV": {"r2SCAN": -0.78, "PBEsol": -0.766, "RPBE": -0.739}, "agreement": "The methods agree on the sign. They span 0.041, or 5% of their mean size.", "sites": [{"height_ang": -1.21, "segregation_energy_eV": {"r2SCAN": -0.78, "PBEsol": -0.766, "RPBE": -0.739}, "r2SCAN": {"without_the_guest": {"neighbours_ang": "2 Mo at 2.723, 4 Mo at 2.729, 2 Mo at 2.787, 2 Mo at 3.145, 2 Mo at 3.151", "bader_charge_e": -0.01}, "neighbours_ang": "2 Mo at 2.652, 1 Mo at 2.758, 2 Mo at 2.769, 1 Mo at 2.772, 2 Mo at 2.805, 2 Mo at 3.024, 1 Mo at 3.052, 1 Mo at 3.057", "move_off_the_site_ang": 0.12, "bader_charge_e": -1.34, "segregation_on_the_coarser_mesh_eV": -0.774}}, {"height_ang": -3.44, "segregation_energy_eV": {"r2SCAN": -0.237, "PBEsol": -0.222, "RPBE": -0.214}, "r2SCAN": {"without_the_guest": {"neighbours_ang": "4 Mo at 2.723, 4 Mo at 2.729, 4 Mo at 3.146, 2 Mo at 3.151", "bader_charge_e": 0.0}, "neighbours_ang": "2 Mo at 2.758, 4 Mo at 2.767, 2 Mo at 2.776, 2 Mo at 3.048, 2 Mo at 3.102, 2 Mo at 3.117", "move_off_the_site_ang": 0.03, "bader_charge_e": -1.37, "segregation_on_the_coarser_mesh_eV": -0.226}}, {"height_ang": -5.66, "segregation_energy_eV": {"r2SCAN": -0.009}, "r2SCAN": {"without_the_guest": {"neighbours_ang": "2 Mo at 2.723, 6 Mo at 2.729, 2 Mo at 3.146, 4 Mo at 3.152", "bader_charge_e": 0.0}, "neighbours_ang": "4 Mo at 2.762, 4 Mo at 2.765, 2 Mo at 3.093, 4 Mo at 3.106", "move_off_the_site_ang": 0.0, "bader_charge_e": -1.39, "segregation_on_the_coarser_mesh_eV": -0.004}}, {"height_ang": -7.89, "segregation_energy_eV": {"r2SCAN": -0.003}, "r2SCAN": {"without_the_guest": {"neighbours_ang": "8 Mo at 2.729, 6 Mo at 3.151", "bader_charge_e": 0.0}, "neighbours_ang": "4 Mo at 2.761, 2 Mo at 2.766, 2 Mo at 2.771, 3 Mo at 3.098, 2 Mo at 3.103, 1 Mo at 3.107", "move_off_the_site_ang": 0.01, "bader_charge_e": -1.39, "segregation_on_the_coarser_mesh_eV": -0.007}}, {"height_ang": -10.11, "role": "the reference", "stands_at_eV": 0.0, "r2SCAN": {"without_the_guest": {"neighbours_ang": "8 Mo at 2.729, 6 Mo at 3.151", "bader_charge_e": 0.0}, "neighbours_ang": "6 Mo at 2.764, 2 Mo at 2.768, 6 Mo at 3.101", "move_off_the_site_ang": 0.0, "bader_charge_e": -1.39}}], "change_in_the_fault's_energy_for_each_percent_of_those_sites_mJ_per_m2": {"about": "It's an estimate for dilute guests spread at random, with no segregation. One part sums the energies on the 6 atomic planes of Mo nearest the fault, and is uncertain by about 0.7, from the reference alone. The other is from the fault's own stress, as each per cent changes the lattice by −0.029%, taken as alike along all axes.", "r2SCAN": -47.5, "its_parts": {"from_the_sites": -46.9, "from_the_lattice": -0.6}}, "relaxation_volume_at_the_reference_from_the_cell's_pressure_r2SCAN_ang3": -1.4, "clean_fault_r2SCAN": {"energy_mJ_per_m2": 1555, "expansion_along_the_normal_ang": 0.18, "volume_for_each_site_ang3": 15.77}, "perfect_crystal_r2SCAN": {"space_group": "Im-3m (229)", "unstrained_cell_to_which_the_indices_refer": {"a_ang": 3.151, "b_ang": 3.151, "c_ang": 3.151, "alpha": 90.0, "beta": 90.0, "gamma": 90.0}, "bulk_modulus_at_fixed_shape_and_sites_GPa": 272}, "structures_r2SCAN": {"about": "The atoms are those nearest the guest, in Å from it, with z along the fault's normal.", "cell_ang": [[7.277, -5.145, 0.0], [1.819, 10.291, 0.0], [0.455, -1.286, 22.457]], "at_a_height_of_-1.21_ang": ["Ir 0.000 0.000 0.000", "Mo 0.931 1.306 -2.113", "Mo -0.928 -1.308 -2.113", "Mo -0.923 2.594 0.164", "Mo 0.926 -2.603 0.162", "Mo -2.767 0.014 0.150", "Mo 2.768 -0.022 0.153", "Mo 1.350 -0.028 2.456", "Mo -1.352 0.030 2.459", "Mo -1.793 1.270 -2.076", "Mo 1.797 -1.272 -2.075", "Mo -1.767 -2.486 0.126", "Mo 1.770 2.489 0.125", "Mo 0.477 2.613 2.591", "Mo -0.475 -2.612 2.592", "Mo 2.270 -2.541 2.541", "Mo -2.265 2.542 2.549", "Mo 0.003 0.000 -4.318", "Mo 0.001 3.853 -2.090", "Mo 0.001 -3.855 -2.090", "Mo 3.637 1.283 -2.095", "Mo -3.636 -1.284 -2.096", "Mo -3.632 2.576 0.101", "Mo 3.181 2.569 2.537", "Mo -3.176 -2.577 2.539", "Mo 4.095 0.015 2.559", "Mo 0.450 -1.275 4.738", "Mo -0.448 1.273 4.740"], "at_the_reference": ["Ir 0.000 0.000 0.000", "Mo 0.921 1.305 2.254", "Mo -0.925 -1.304 2.254", "Mo -0.925 2.604 0.000", "Mo 0.922 -2.604 0.000", "Mo 2.766 -0.003 -0.002", "Mo 0.922 1.304 -2.258", "Mo -0.925 -1.305 -2.258", "Mo -2.769 0.003 0.000", "Mo 1.789 -1.266 2.193", "Mo 1.790 2.531 -0.001", "Mo -1.791 -2.530 -0.001", "Mo -1.791 1.267 2.193", "Mo 1.789 -1.266 -2.194", "Mo -1.792 1.266 -2.194", "Mo 3.634 1.285 2.226", "Mo -0.001 0.000 -4.452", "Mo 3.634 1.285 -2.229", "Mo 0.000 -3.856 2.225", "Mo -0.002 3.856 -2.228", "Mo -0.001 3.856 2.226", "Mo -0.001 -3.856 -2.228", "Mo -3.636 -1.284 2.227", "Mo -0.001 0.001 4.454", "Mo -3.636 -1.284 -2.229", "Mo 3.637 -2.572 0.001"]}, "run_times": ["r²SCAN relaxation of the perfect crystal, in the DFT code (1 atoms): 13 s on 8 vCPUs (AMD EPYC).", "r²SCAN single points of the perfect crystal, in the DFT code (10 atoms): 82 s on 8 vCPUs (AMD EPYC).", "r²SCAN relaxations and single points along a slip, in the DFT code (10 atoms): 1,217 s on 16 vCPUs (AMD EPYC).", "a search of a guest's sites and forms on the learned potential PET-MAD (120 atoms): 30 s on 16 vCPUs (AMD EPYC).", "r²SCAN runs of the wide cell without a guest, in the DFT code, 2 runs (120 atoms): 524 to 1,211 s each on 16 vCPUs (AMD EPYC).", "r²SCAN relaxation and single point of a guest at one site, in the DFT code, 5 runs (120 atoms): 1,299 to 1,771 s each on 32 vCPUs (AMD EPYC, Intel Xeon).", "PBEsol search for the perfect crystal's volume, in the DFT code (1 atoms): 5 s on 8 vCPUs (AMD EPYC).", "PBEsol single points on r²SCAN's structures, in the DFT code, 3 runs (120 atoms): 569 to 773 s each on 16 vCPUs (AMD EPYC).", "RPBE search for the perfect crystal's volume, in the DFT code (1 atoms): 6 s on 8 vCPUs (AMD EPYC).", "RPBE single points on r²SCAN's structures, in the DFT code, 3 runs (120 atoms): 637 to 1,039 s each on 16 vCPUs (AMD EPYC, Intel Xeon)."]}